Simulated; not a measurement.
{"material": "Pnma Cr₃C₂(001) on F-43m ScPdSb(100)", "family": "metals on semiconductors and insulators", "design": {"substrate": "ScPdSb", "film": "Cr3C2", "fit": 1}, "method": "One abrupt interface between two stoichiometric slabs in vacuum, at 0 K, with the film strained to the substrate. Indices are on the axes of each space group's standard setting. Each crystal was relaxed beforehand in r²SCAN+rVV10 in VASP. The learned potential PET-MAD ranked its faces and endings, and with D3 chose the arrangement, and but for magnetic metals and some other magnets set the film's thinning and inner displacements and each slab's far face, which DFT holds as they are. r²SCAN+rVV10 in our DFT code (PAW, 480 eV, dipole correction) relaxed up to 6 Å on each side of the interface, and the same atoms of each slab alone, for up to three pairs of endings. The values are those of the pair with the highest work of separation less the cost of its two cuts, which is the potential's less what the bare slabs gain in DFT. Band edges are those of the unstrained bulk crystals in HSE06, plus any spin–orbit shift from r²SCAN in VASP, lined up by the atoms' potentials in each slab's middle, and followed to the interface along any field there.", "check_against_measurements": {"summary": "The barriers were compared with published measurements on 249 pairs, whatever face was measured and with a pair's two barriers related by its measured gap, and were 0.45 eV off for electrons and 0.53 for holes (root mean square), with the largest misses on wide gaps. Their differences between two substrates under one metal beat predicting none, though for electrons only narrowly without the gaps of over 5 eV, but those between two metals on one substrate didn't: they were 0.44 eV off against 0.38, though 70% of those measured at 0.2 eV or more had the right sign. The works were compared with those of 62 pairs, mostly from liquid drops on ceramics or glass and then raised by 28% (the median by which the solid metals' calculated surface energies exceed their liquids' measured surface tensions), and were 0.76 J/m² too high on average, most of all on nitrides, SiC and diamond, and their differences were worse than predicting none (1.04 against 0.54 J/m²). The dipole is unchecked. Where two metals' barriers were calculated to differ by 0.65 eV or more, the measured difference was typically a third of that, so a ranking of metals is the calculation's, and may not hold in real contacts. The 25 electron barriers that were calculated at 0.6 eV or less, with 1.5 eV or more for holes, were 0.5 eV too low on average. About a fifth of the library was added after this comparison: most of its magnets, ordered alloys and semimetals, every crystal of over 24 atoms, and those with Pr, Nd or a noble gas. Eleven electron barriers with those metals, seven of them Cr's, were then 0.77 eV off, or 0.43 without Cr on BN, which was 2.2 eV too low. Three more were stopped unfinished.", "properties": {"electron barrier": {"bar": "missed, with an error in a change of substrate of 0.63 eV, against a bar of 0.40 and 1.31 for predicting no change", "least_change_taken_as_resolved": "0.65 eV"}, "hole barrier": {"bar": "missed, with an error in a change of substrate of 0.80 eV, against a bar of 0.40 and 1.71 for predicting no change", "least_change_taken_as_resolved": "0.8 eV"}}, "failed": {"a barrier's change between two metals on one substrate": "an error of 0.44 eV, against a bar of 0.40 and 0.38 for predicting no change", "work of separation": "an error in a change of 1.04 J/m², against a bar of 0.45 and 0.54 for predicting no change"}}, "known_limit": "Against measurements of liquid metals on crystals with a gap, this method's works of separation did worse than predicting no change. They are those of ideal, clean faces, and can be many times the measured ones, above all on diamond, SiC and nitrides. Our DFT code often warns that a k-mesh, which is shifted off Γ, lacks the crystal's symmetry. For 107 bulk crystals with that warning, the HSE06 gaps were within 0.1 eV of VASP's. Its effect on the slabs is untested.", "warnings": ["Cr₃C₂ is taken to have no magnetic order, and so has no spin here, whether or not r²SCAN would give it a moment.", "Nothing tests how far the two crystals would react in time, or whether this interface could be grown. Other faces, endings or oxygen contents can give very different values."], "caution": "Some of these results are doubtful; see the notes after them.", "substrate": {"formula": "ScPdSb", "space_group": "F-43m", "lattice_lengths_A": [6.328, 6.328, 6.328], "face": "(100)", "cells_in_the_ending": 2, "outer_planes_before_relaxing": "Pd, Sc₂Sb₂ at 1.6 Å", "on_the_relaxed_bare_face": "each element's outermost atom lies at a depth of 0.0 Å for Pd, 1.1 Å for Sb and 1.3 Å for Sc", "hse06_gap_eV": 0.4, "r2scan_rvv10_gap_without_spin_orbit_coupling_eV": 0.33, "spin_orbit_coupling_included": true, "bare_ionisation_energy_eV": 3.82, "bare_electron_affinity_eV": 3.42}, "film": {"formula": "Cr3C2", "space_group": "Pnma", "lattice_lengths_A": [5.432, 2.79, 11.383], "face": "(001)", "cells_in_the_ending": 1, "outer_planes_before_relaxing": "Cr, CrC at 0.4 Å, CrC at 1.8 Å, Cr at 2.2 Å", "on_the_relaxed_bare_face": "each element's outermost atom lies at a depth of 0.0 Å for Cr and 0.4 Å for C", "note": "The lattice lengths are the unstrained crystal's, and the bare levels the strained film's.", "bare_work_function_eV": 4.66}, "fit": "5 cells of Cr₃C₂(001) on 4 of ScPdSb(100), with [1-10] along [001], in 80.1 Å² and 184 atoms; the film is strained by +4.2% and +1.4% in the plane and −2.2% along its normal", "values": {"electron_barrier_eV": 0.49, "hole_barrier_eV": -0.09, "work_of_separation_J_per_m2": 2.66, "shortest_distance_across_A": 2.15, "interface_dipole_eV": 0.75}, "standard_errors": {"electron_barrier_eV": 0.2, "hole_barrier_eV": 0.2, "interface_dipole_eV": 0.2}, "definitions": {"electron_barrier_eV": "The substrate's conduction edge less the Fermi level.", "hole_barrier_eV": "The Fermi level less the substrate's valence edge.", "work_of_separation_J_per_m2": "The energy to part the interface into two relaxed slabs, with the film still strained.", "shortest_distance_across_A": "The shortest distance between an atom of the substrate and one of the film.", "interface_dipole_eV": "How far joining raises the film's levels against the substrate's, from where a common vacuum level puts them.", "standard_errors": "Rough allowances for tied endings, a field in a slab, charge in r²SCAN's bands or a semimetal's gap on the k-mesh. They aren't statistical, and leave out the method's own error."}, "search": ["the learned potential PET-MAD, with D3's dispersion, relaxed 32 placings of 2 pairs of endings, and has a work of separation of 2.75 J/m² for this one", "ScPdSb(100) is made neutral by a partly filled outer plane, and ends, before relaxing and in 2 cells of its face, in Pd, Sc₂Sb₂ at 1.6 Å", "Cr₃C₂ ends, before relaxing and in one cell of its face, in Cr, CrC at 0.4 Å, CrC at 1.8 Å, Cr at 2.2 Å"], "other_endings": ["in the same DFT with Cr₃C₂ ending in CrC, CrC at 0.9 Å, Cr at 2.3 Å, CrC at 2.7 Å, which ranks 0.86 J/m² behind: electron barrier 0.56 eV, hole barrier −0.16 eV, dipole +0.17 eV and work of separation 1.79 J/m², with a bare work function of 4.15 eV for Cr₃C₂ and C–Pd nearest across (its joined cell's furthest atom, of Pd, moved 0.76 Å; less sure, for charge in r²SCAN's own bands and a negative barrier)"], "bonding": "shortest distance across 2.15 Å (C–Pd, the film's atom first); contacts within 1.17 times their covalent radii and 0.7 Å of both atoms' shortest: C–Pd 1.2 per nm² at 2.15 Å, C–Sc 3.7 per nm² at 2.37–2.58 Å, Cr–Pd 2.5 per nm² at 2.53–2.56 Å, Cr–Sc 13.7 per nm² at 2.69–3.37 Å, Cr–Sb 10.0 per nm² at 2.69–2.87 Å", "structure": {"cell_A": [[4.475, 4.475, 0.0], [-8.949, 8.949, 0.0], [0.0, 0.0, 46.08]], "symbols": "Pd Sc Sb Sc Sb Pd Pd Sc Sb Sc Sb Pd Pd Sc Sb Sc Sb Pd Pd Sc Sb Sc Sb Pd Pd Sc Sb Sc Sb Pd Pd Sc Sb Sc Sb Pd Pd Sc Sb Sc Sb Pd Pd Sc Sb Sc Sb Pd Pd Sc Sb Sc Sb Pd Pd Sc Sb Sc Sb Pd Pd Sc Sb Sc Sb Pd Pd Sc Sb Sc Sb Pd Pd Sc Sb Sc Sb Pd Pd Sc Sb Sc Sb Pd C Cr Cr C Cr Cr C C Cr Cr C Cr Cr C Cr Cr C C Cr Cr C Cr Cr C Cr Cr C C Cr Cr C Cr Cr C Cr Cr C C Cr Cr C Cr Cr C Cr Cr C C Cr Cr C Cr Cr C Cr Cr C C Cr Cr C Cr Cr C Cr Cr C C Cr Cr C Cr Cr C Cr Cr C C Cr Cr C Cr Cr C Cr Cr C C Cr Cr C Cr Cr C Cr Cr C C Cr Cr", "substrate_atoms": 84, "positions_from_the_learned_potential_A": [[-2.23, 4.47, 7.04], [-0.07, 8.95, 8.3], [2.24, 6.57, 8.15], [0.07, 4.47, 8.31], [2.24, 2.37, 8.15], [-0.0, 6.71, 9.83], [0.0, 2.24, 9.83], [-2.24, 6.72, 11.37], [-0.0, 4.47, 11.4], [2.24, 6.71, 11.37], [-4.47, 13.42, 11.4], [-2.24, 4.47, 12.96], [2.24, 4.47, 12.96], [-8.95, 8.95, 14.54], [2.24, 6.71, 14.54], [0.0, 4.47, 14.54], [2.24, 2.24, 14.54], [-0.0, 6.71, 16.12], [0.0, 2.24, 16.12], [-2.24, 6.71, 17.7], [0.0, 4.47, 17.7], [-2.24, 2.24, 17.7], [-4.47, 4.47, 17.7], [-2.24, 4.47, 19.28], [2.24, 4.47, 19.28], [-8.95, 8.95, 20.87], [-2.24, 2.24, 20.87], [0.0, 4.47, 20.87], [2.24, 2.24, 20.87], [0.0, 6.71, 22.45], [0.0, 2.24, 22.45], [-6.7, 11.14, 23.96], [-0.06, 4.48, 23.99], [-2.26, 2.27, 23.95], [-8.91, 8.94, 23.96], [-2.28, 4.46, 25.6], [2.23, 4.46, 25.37], [4.38, 4.41, 27.07], [-2.06, 2.12, 26.98], [0.05, 4.68, 27.12], [-2.25, 6.68, 27.18], [0.14, 2.34, 28.39], [-6.71, 8.94, 7.04], [4.4, 4.48, 8.3], [-2.24, 11.04, 8.15], [-4.4, 8.95, 8.31], [-2.24, 6.84, 8.15], [-4.47, 11.19, 9.83], [-4.47, 6.71, 9.83], [2.24, 2.24, 11.37], [-4.48, 8.95, 11.4], [-2.24, 11.18, 11.37], [0.0, 8.95, 11.4], [-6.71, 8.95, 12.96], [-2.24, 8.95, 12.96], [-4.47, 4.47, 14.54], [-6.71, 6.71, 14.54], [-4.47, 8.95, 14.54], [-2.24, 6.71, 14.54], [-4.47, 11.19, 16.12], [-4.47, 6.71, 16.12], [-6.71, 11.19, 17.7], [-4.47, 8.95, 17.7], [-6.71, 6.71, 17.7], [-8.95, 8.95, 17.7], [-6.71, 8.95, 19.28], [-2.24, 8.95, 19.28], [-4.47, 4.47, 20.87], [-6.71, 6.71, 20.87], [-4.47, 8.95, 20.87], [-2.24, 6.71, 20.87], [-4.47, 11.19, 22.45], [-4.47, 6.71, 22.45], [-2.25, 6.75, 24.07], [-4.42, 8.95, 24.08], [-6.69, 6.71, 24.06], [-0.03, 8.95, 24.07], [-6.69, 8.94, 25.59], [-2.19, 9.03, 25.75], [0.16, 8.14, 27.58], [-2.67, 11.31, 27.32], [-4.56, 9.08, 27.4], [-6.62, 11.27, 27.02], [-4.72, 6.13, 27.39], [-5.62, 11.46, 39.04], [1.55, 1.64, 38.87], [2.39, 4.17, 38.55], [-6.51, 8.77, 38.41], [-5.71, 11.17, 36.97], [-7.74, 9.57, 36.84], [2.35, 4.03, 36.57], [-6.21, 9.68, 35.5], [3.87, 4.13, 35.24], [1.83, 2.48, 34.9], [2.6, 4.74, 33.72], [-6.29, 9.41, 33.48], [-5.44, 11.98, 33.0], [1.7, 2.04, 32.73], [2.72, 5.19, 31.65], [-5.97, 10.35, 31.08], [-5.33, 12.24, 31.01], [-7.59, 10.04, 30.02], [2.17, 3.46, 29.61], [-6.63, 8.4, 29.58], [-2.94, 10.56, 39.04], [-4.71, 9.7, 38.87], [-3.87, 12.22, 38.55], [-3.83, 7.88, 38.41], [-3.03, 10.28, 36.97], [-5.06, 8.67, 36.84], [-3.92, 12.08, 36.57], [-3.53, 8.78, 35.5], [-6.87, 7.71, 35.24], [-4.43, 10.54, 34.9], [-8.16, 8.3, 33.71], [-3.63, 8.53, 33.48], [-2.76, 11.1, 32.97], [-4.6, 10.06, 32.67], [-8.04, 8.69, 31.62], [-3.35, 9.48, 31.1], [-2.7, 11.4, 30.93], [-4.83, 9.37, 29.7], [-4.21, 11.29, 29.6], [-3.88, 7.52, 29.59], [-4.73, 5.19, 39.04], [-2.03, 8.8, 38.87], [-5.66, 6.85, 38.55], [-1.15, 6.98, 38.41], [-4.82, 4.91, 36.97], [-2.37, 7.78, 36.84], [-5.71, 6.71, 36.57], [-0.84, 7.89, 35.5], [-4.18, 6.81, 35.24], [-1.75, 9.64, 34.9], [-5.48, 7.42, 33.7], [-0.93, 7.65, 33.5], [-4.55, 5.76, 32.99], [-1.91, 9.19, 32.72], [-5.36, 7.82, 31.54], [-0.58, 8.61, 31.13], [-4.44, 6.06, 30.98], [-2.15, 8.38, 29.97], [-1.48, 10.4, 29.71], [-1.18, 6.63, 29.6], [-2.04, 4.3, 39.04], [0.66, 7.91, 38.87], [-2.98, 5.96, 38.55], [1.54, 6.09, 38.41], [-2.13, 4.01, 36.97], [0.31, 6.88, 36.84], [-3.02, 5.82, 36.57], [1.84, 6.99, 35.5], [-1.5, 5.92, 35.24], [-3.54, 4.27, 34.9], [-2.79, 6.53, 33.72], [1.77, 6.76, 33.5], [-1.85, 4.85, 33.02], [-3.69, 3.82, 32.72], [-2.63, 6.98, 31.62], [-2.42, 3.3, 31.13], [-1.76, 5.25, 31.05], [0.58, 7.68, 29.77], [-3.24, 5.15, 29.7], [1.43, 5.83, 29.54], [0.64, 3.4, 39.04], [-1.13, 2.54, 38.87], [-0.29, 5.06, 38.55], [-0.25, 0.72, 38.41], [0.55, 3.12, 36.97], [-1.48, 1.51, 36.84], [-0.34, 4.92, 36.57], [0.05, 1.63, 35.5], [1.19, 5.02, 35.24], [-0.85, 3.38, 34.9], [-0.09, 5.64, 33.72], [-0.02, 1.38, 33.49], [0.85, 3.96, 33.01], [-0.99, 2.95, 32.75], [0.08, 6.1, 31.65], [0.36, 2.38, 31.13], [1.0, 4.33, 31.02], [-1.27, 2.15, 30.05], [-0.52, 4.35, 29.83], [4.0, 4.8, 29.74]], "relaxed_positions_A": [[-2.23, 4.47, 7.04], [-0.07, 8.95, 8.3], [2.24, 6.57, 8.15], [0.07, 4.47, 8.31], [2.24, 2.37, 8.15], [-0.0, 6.71, 9.83], [0.0, 2.24, 9.83], [-2.24, 6.72, 11.37], [-0.0, 4.47, 11.4], [2.24, 6.71, 11.37], [-4.47, 13.42, 11.4], [-2.24, 4.47, 12.96], [2.24, 4.47, 12.96], [-8.95, 8.95, 14.54], [2.24, 6.71, 14.54], [0.0, 4.47, 14.54], [2.24, 2.24, 14.54], [0.0, 6.71, 16.12], [0.0, 2.24, 16.12], [-2.24, 6.71, 17.7], [0.0, 4.47, 17.7], [-2.24, 2.24, 17.7], [-4.47, 4.47, 17.7], [-2.24, 4.47, 19.28], [2.24, 4.47, 19.28], [-8.95, 8.95, 20.87], [-2.24, 2.24, 20.87], [0.0, 4.47, 20.87], [2.24, 2.24, 20.87], [0.0, 6.71, 22.45], [0.0, 2.24, 22.45], [-6.71, 11.12, 24.03], [-0.07, 4.49, 24.02], [-2.26, 2.27, 24.0], [-8.92, 8.93, 24.03], [-2.31, 4.56, 25.59], [2.21, 4.44, 25.44], [4.35, 4.24, 27.2], [-2.33, 2.24, 26.96], [-0.0, 4.77, 27.19], [-2.38, 6.62, 27.46], [-0.12, 2.33, 28.27], [-6.71, 8.94, 7.04], [4.4, 4.48, 8.3], [-2.24, 11.04, 8.15], [-4.4, 8.95, 8.31], [-2.24, 6.84, 8.15], [-4.47, 11.19, 9.83], [-4.47, 6.71, 9.83], [2.24, 2.24, 11.37], [-4.48, 8.95, 11.4], [-2.24, 11.18, 11.37], [0.0, 8.95, 11.4], [-6.71, 8.95, 12.96], [-2.24, 8.95, 12.96], [-4.47, 4.47, 14.54], [-6.71, 6.71, 14.54], [-4.47, 8.95, 14.54], [-2.24, 6.71, 14.54], [-4.47, 11.19, 16.12], [-4.47, 6.71, 16.12], [-6.71, 11.19, 17.7], [-4.47, 8.95, 17.7], [-6.71, 6.71, 17.7], [-8.95, 8.95, 17.7], [-6.71, 8.95, 19.28], [-2.24, 8.95, 19.28], [-4.47, 4.47, 20.87], [-6.71, 6.71, 20.87], [-4.47, 8.95, 20.87], [-2.24, 6.71, 20.87], [-4.47, 11.19, 22.45], [-4.47, 6.71, 22.45], [-2.26, 6.76, 24.06], [-4.47, 8.93, 24.1], [-6.74, 6.65, 24.06], [-0.06, 8.93, 24.02], [-6.68, 8.85, 25.68], [-2.29, 8.92, 25.75], [-0.13, 8.61, 27.99], [-2.26, 11.23, 27.53], [-4.46, 9.16, 27.57], [-6.77, 11.21, 27.09], [-4.6, 6.36, 25.95], [-5.23, 11.4, 39.18], [1.94, 1.59, 39.0], [2.78, 4.11, 38.68], [-6.13, 8.72, 38.55], [-5.32, 11.12, 37.1], [-7.35, 9.51, 36.98], [2.73, 3.98, 36.7], [-5.82, 9.63, 35.63], [4.26, 4.07, 35.37], [2.22, 2.43, 35.03], [2.99, 4.75, 33.84], [-5.9, 9.36, 33.61], [-5.04, 12.02, 33.13], [2.09, 2.04, 32.9], [3.1, 5.08, 31.69], [-5.54, 10.38, 31.3], [-4.97, 12.27, 31.09], [-7.14, 10.1, 30.2], [2.42, 3.16, 29.75], [-6.22, 8.44, 29.72], [-2.55, 10.51, 39.18], [-4.33, 9.64, 39.0], [-3.49, 12.17, 38.68], [-3.44, 7.83, 38.55], [-2.64, 10.22, 37.1], [-4.67, 8.62, 36.98], [-3.53, 12.03, 36.7], [-3.14, 8.73, 35.63], [-6.48, 7.65, 35.37], [-4.04, 10.49, 35.03], [-7.76, 8.29, 33.86], [-3.22, 8.48, 33.6], [-2.33, 11.14, 33.13], [-4.17, 10.08, 32.84], [-7.62, 8.71, 31.77], [-2.88, 9.51, 31.28], [-2.26, 11.46, 31.11], [-4.42, 9.35, 29.93], [-3.76, 11.35, 29.8], [-3.46, 7.56, 29.74], [-4.34, 5.14, 39.18], [-1.64, 8.75, 39.0], [-5.28, 6.8, 38.68], [-0.76, 6.93, 38.55], [-4.43, 4.86, 37.1], [-1.98, 7.72, 36.98], [-5.32, 6.66, 36.7], [-0.45, 7.84, 35.63], [-3.8, 6.76, 35.37], [-1.36, 9.59, 35.03], [-5.06, 7.42, 33.85], [-0.53, 7.59, 33.6], [-4.13, 5.79, 33.13], [-1.49, 9.2, 32.85], [-4.92, 7.86, 31.68], [-0.17, 8.64, 31.26], [-4.01, 6.11, 31.11], [-1.7, 8.42, 30.04], [-1.09, 10.47, 29.87], [-0.86, 6.6, 29.74], [-1.65, 4.25, 39.18], [1.04, 7.85, 39.0], [-2.59, 5.9, 38.68], [1.93, 6.04, 38.55], [-1.74, 3.96, 37.1], [0.7, 6.83, 36.98], [-2.64, 5.77, 36.7], [2.23, 6.94, 35.63], [-1.11, 5.86, 35.37], [-3.15, 4.22, 35.03], [-2.38, 6.53, 33.85], [2.16, 6.69, 33.61], [-1.42, 4.9, 33.14], [-3.28, 3.84, 32.86], [-2.23, 6.99, 31.72], [-2.0, 3.27, 31.32], [-1.35, 5.22, 31.15], [0.93, 7.57, 29.94], [-2.86, 5.12, 29.86], [1.84, 5.84, 29.62], [1.03, 3.35, 39.18], [-0.75, 2.49, 39.0], [0.09, 5.01, 38.68], [0.14, 0.67, 38.55], [0.94, 3.07, 37.1], [-1.09, 1.46, 36.98], [0.05, 4.87, 36.7], [0.44, 1.57, 35.63], [1.57, 4.97, 35.37], [-0.46, 3.33, 35.03], [0.32, 5.66, 33.84], [0.34, 1.32, 33.61], [1.24, 3.99, 33.13], [-0.59, 2.97, 32.91], [0.48, 6.09, 31.69], [0.7, 2.37, 31.33], [1.38, 4.32, 31.05], [-0.91, 2.04, 30.25], [-0.18, 4.22, 29.95], [4.58, 4.78, 29.83]], "largest_force_eV_per_A": 0.066}, "notes_on_the_results": {"warnings": ["ScPdSb's bare levels, and so the dipole, are those of its partly filled plane, and may be far from a real surface's. So may the line-up, where the crystals hardly bond.", "The Fermi level has reached r²SCAN's own valence band, whose carriers hold it back, so the barriers are less sure. The edges are read just behind the relaxed atoms.", "A negative barrier's size isn't reliable, since the edges were corrected after the charge had settled, and the k-mesh misses the band's extremum. It means that there is little or no barrier, and that the other is about the gap.", "The joined cell has rearranged, moving an atom of Pd in ScPdSb by 2.9 Å, and another search could end elsewhere."]}, "run_times": ["structure search with the learned potential PET-MAD and D3 (184 atoms): 271 s on 16 vCPUs (Intel Xeon).", "r²SCAN+rVV10 potentials and edges of a bulk crystal in our DFT code (3 atoms): 10 s on 16 vCPUs (Intel Xeon).", "HSE06 band edges of a bulk crystal in our DFT code (3 atoms): 9 s on 16 vCPUs (AMD EPYC).", "r²SCAN+rVV10 relaxation of a slab in our DFT code, 6 runs (84 to 184 atoms): 164 to 3,938 s each on 16 vCPUs (AMD EPYC, Intel Xeon).", "r²SCAN+rVV10 single point of a slab in our DFT code, 2 runs (184 atoms): 487 to 627 s each on 60 vCPUs (AMD EPYC).", "r²SCAN+rVV10 single point of a slab in our DFT code, 3 runs (84 to 100 atoms): 52 to 339 s each on 16 vCPUs (AMD EPYC, Intel Xeon)."]}